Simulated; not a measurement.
{"reaction": "Ti(N(CH3)2)3Cp + SiH2Cl2 → Ti(N(CH3)2)2CpCl + SiH2ClN(CH3)2", "what": "Exchange of ligands in the gas: N(CH3)2 on Ti changes places with Cl on the Si of SiH2Cl2.", "abbreviations": {"Cp": "cyclopentadienyl, C5H5"}, "about": "One reaction of two uncharged molecules in the gas. The first is a precursor for atomic layer or chemical vapour deposition, a fragment of one or the product of its earlier exchanges, and the other a co-reactant, etchant, by-product or radical that it may meet. Such reactions run where doses overlap, and are only analogues of those on a surface. The reaction was listed by rule, so the same pair may react faster in another way, and its molecules may never have been made. Each is taken as a monomer, though some, such as BH3 and many of Al's, dimerise. Formulas show which atoms are joined, and no multiple bonds.", "method": {"program": "PySCF 2.15.1, in Gaussian basis sets with density fitting. Elements beyond Kr have scalar-relativistic core potentials, and lighter ones no relativity.", "search": "The learned potential OrbMol-v2 searched each molecule's shapes, conformers and spins. It sought the path from random guesses with the bonds half made, and by drawing the free molecules together, and followed each saddle down on both sides. Isomers of one complex are taken to interconvert freely.", "structures": "The lowest few forms of each molecule and the lowest path's saddles were relaxed in ωB97X-D3(BJ), in def2-TZVP with def2-SVP on C and H. So were that path's intermediates, and the reactants' complex and the deepest one where the potential binds them by over 34 kJ/mol, in one whole spin. That functional also gave the harmonic vibrations (by finite differences), the dipoles, the Mayer bond orders and the Hirshfeld charges, whose free atoms are spherical, spin-restricted Hartree–Fock ones.", "energies": "Single points on those structures in def2-TZVPD, with no counterpoise correction. ωB97M-V is the main method, and each molecule has the spin that is lowest in it. Open shells are unrestricted, and so is a singlet saddle, pair's complex or molecule with a partly filled d shell, where ωB97X-D3(BJ) finds that lower. Those states were tested for stability only in that functional, from which the others start. The d⁰ molecules of Cr, Ru and Os were tested too, unless a doubt says otherwise, but are taken as open shells only where all four functionals prefer that by 8 kJ/mol or more, since exact exchange favours it. Other singlet molecules are restricted and untested. r²SCAN has no exact exchange, and usually puts barriers too low. Spin–orbit coupling is left out, but for the levels of free O, OH and halogen atoms, which are from separate first-order PBE0 runs in our DFT code.", "thermal_terms": "Ideal gases at 1 bar, of rigid rotors with unscaled harmonic vibrations, each in one conformer. The entropy of modes under about 100 cm⁻¹ is damped by Grimme's formula. All the methods share these terms.", "rates": "Transition-state theory from the free reactants over each saddle, with Eckart's tunnelling. That is in series with their meeting, as hard spheres 5 Å across, and with the products' parting, by detailed balance with such a meeting (or for a single product, with its falling apart at kT/h). They're forward rates, in the limit of high pressure, with any complex in a steady state. An error of 10 kJ/mol changes one eightfold at 300 °C. The shared entropies' error can be tenfold too, and isn't in the spread."}, "known_errors": ["Against measurements on small molecules, ωB97M-V missed three of our five marks. Its reaction enthalpies are off by 7 kJ/mol on average (8%) in 27 cases with no transition metal, which passed, and by 20 (24%) in 14 with one, which missed. Its 16 rates of abstraction are off threefold on average, which passed. Its 12 other rates are off twentyfold, and their changes between like cases by 106%, which missed. The worst are its only two of transition metals: Ti(NMe2)4 with NH3 is ten million times too slow, for no known reason, and Fe(CO)4 with H2, which changes spin, 20,000 times too fast. Its 20 activation energies are off by 7 kJ/mol (42%), which missed. In that order CCSD(T), which lacks that Ti case, is off by 6%, 16%, elevenfold, eightfold and 21%. Four more cases have no calculated rate. Nearly all the rates are of silanes and germanes, and none is of Mo, W, Ru, Rh or Ir, nor of an exchange between centres, a silylation, an addition to an oxo or a transfer of O.", "In 47 random cases with a rate, most of them small, a separate search from other random starts gave one over ten times higher in 1 (2%), by 300,000 times, and over ten times lower in 2.", "DFT refines only the potential's lowest saddle for a stage, unless that fails. "], "molecules": {"Ti(N(CH3)2)3Cp": {"spin": "singlet", "reacting_bonds": ["Ti–N 1.91 Å, order 1.00"], "dipole_D": 0.39, "symmetry_number": 1}, "SiH2Cl2": {"spin": "singlet", "reacting_bonds": ["Si–Cl 2.04 Å, order 1.18"], "charges_e": ["Si +0.35"], "dipole_D": 1.23, "symmetry_number": 2}, "Ti(N(CH3)2)2CpCl": {"spin": "singlet", "reacting_bonds": ["Ti–Cl 2.29 Å, order 1.06"], "dipole_D": 3.66, "symmetry_number": 1}, "SiH2ClN(CH3)2": {"spin": "singlet", "reacting_bonds": ["Si–N 1.70 Å, order 1.21"], "charges_e": ["Si +0.36"], "dipole_D": 2.21, "symmetry_number": 1}}, "reaction_enthalpy_at_298_K_kJ_mol": {"ωB97M-V": -85.9, "PW6B95-D3(BJ)": -86.7, "PBE0-D3(BJ)": -85.9, "r²SCAN-D4": -83.8, "range": "2.9 kJ/mol, 3% of their mean size", "signs": "agree"}, "of_which_zero_point_kJ_mol": 4.5, "reaction_entropy_at_298_K_J_mol_K": 3.8, "ωB97M-V_reaction_free_energy_at_1_bar_kJ_mol": {"100 °C": -87.4, "200 °C": -87.7, "300 °C": -88.1, "400 °C": -88.5}, "paths": [{"whole_spin": "singlet", "tries": 272, "path": "The lowest found. A lower one may exist.", "stages": [{"saddle_between": "the reactants' complex and the products' complex, by descents on the potential, whose saddle is like this one", "imaginary_mode_cm-1": "82i", "enthalpy_over_the_free_reactants_at_298_K_kJ_mol": {"ωB97M-V": 19.4, "PW6B95-D3(BJ)": 10.4, "PBE0-D3(BJ)": 19.0, "r²SCAN-D4": 26.3, "range": "15.9 kJ/mol, 85% of their mean size", "signs": "agree"}, "of_which_zero_point_kJ_mol": 16.0, "entropy_at_298_K_J_mol_K": -233.3, "parting": ["Ti–N 2.35 Å, order 0.40", "Si–Cl 2.28 Å, order 0.69"], "forming": ["Ti–Cl 2.64 Å, order 0.55", "Si–N 1.89 Å, order 0.76"], "charge_on_the_first_reactants_atoms_e": 0.26, "structure_Å": "Ti 0.00 0.00 0.00; C 0.56 0.27 3.06; H -0.20 -0.29 3.63; H 1.46 -0.36 2.98; H 0.84 1.16 3.66; N 0.06 0.66 1.76; C -1.04 1.60 1.92; H -1.86 1.17 2.52; H -0.70 2.53 2.41; H -1.45 1.90 0.94; C -2.63 1.11 -1.24; H -2.01 2.00 -1.43; H -3.50 1.13 -1.92; H -3.00 1.14 -0.21; N -1.83 -0.13 -1.46; C -1.59 -0.22 -2.91; H -0.97 -1.09 -3.15; H -1.09 0.69 -3.28; H -2.54 -0.32 -3.45; C 1.05 2.82 -0.16; H 0.86 2.76 0.91; H 2.14 2.92 -0.30; H 0.58 3.74 -0.55; N 0.54 1.64 -0.86; C 0.95 1.74 -2.25; H 2.02 2.01 -2.33; H 0.38 2.52 -2.79; H 0.82 0.79 -2.78; C 2.07 -0.94 0.59; H 2.69 -0.42 1.31; C 1.09 -1.93 0.87; H 0.79 -2.29 1.85; C 0.50 -2.31 -0.35; H -0.31 -3.02 -0.48; C 1.12 -1.56 -1.39; H 0.89 -1.63 -2.45; C 2.10 -0.73 -0.81; H 2.74 -0.03 -1.33; Cl -2.11 -1.20 1.04; Si -3.00 -1.54 -1.03; H -2.25 -2.77 -1.34; H -3.82 -1.23 -2.24; Cl -4.79 -2.09 0.00"}]}], "rates": {"°C": [100, 200, 300, 400], "log10_rate_constant_cm3_per_molecule_and_s": {"ωB97M-V": [-21.3, -20.5, -20.0, -19.6], "PW6B95-D3(BJ)": [-20.0, -19.5, -19.2, -18.9], "PBE0-D3(BJ)": [-21.3, -20.5, -20.0, -19.6], "r²SCAN-D4": [-22.3, -21.3, -20.6, -20.1], "range": [2.3, 1.8, 1.4, 1.2]}, "ωB97M-V_log10_chance_per_collision": [-11.7, -11.0, -10.5, -10.1], "ωB97M-V_limited_at_300_°C_by": "a saddle", "ωB97M-V_tunnelling_factor_at_the_highest_saddle": [1.0, 1.0, 1.0, 1.0]}, "run_times": ["search over shapes, conformers and spins, with the learned potential OrbMol-v2, 2 runs (30 to 38 atoms): 174 to 296 s each on 16 vCPUs (AMD EPYC).", "ωB97X-D3(BJ) relaxations and vibrations, and single points in four functionals, in PySCF, 2 runs (30 to 38 atoms): 4,682 to 7,321 s each on 16 vCPUs (AMD EPYC, Intel Xeon).", "search over shapes, conformers and spins, with the learned potential OrbMol-v2, 2 runs (5 to 13 atoms): 13 to 32 s each on 4 vCPUs (AMD EPYC, Intel Xeon).", "ωB97X-D3(BJ) relaxations and vibrations, and single points in four functionals, in PySCF (5 atoms): 66 s on 4 vCPUs (AMD EPYC).", "ωB97X-D3(BJ) relaxations and vibrations, and single points in four functionals, in PySCF (13 atoms): 227 s on 8 vCPUs (Intel Xeon).", "search for a reaction's path, with the learned potential OrbMol-v2 (43 atoms): 7,100 s on 16 vCPUs (AMD EPYC).", "ωB97X-D3(BJ) saddle search and vibrations, and single points in four functionals, in PySCF (43 atoms): 11,708 s on 32 vCPUs (AMD EPYC).", "search for a reaction's path, with the learned potential OrbMol-v2 (43 atoms): 5,081 s on 32 vCPUs (AMD EPYC)."]}